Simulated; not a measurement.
{"formula": "BaInNbO5", "space_group": "C2/c", "property": "Bader charges", "method": {"name": "r²SCAN, with Bader's analysis of the density", "program": "our DFT code", "known_error": "In our tests on over 100 crystals, our DFT code's and VASP's mean charges of an element differed by 0.01 e in the median, and by about 0.3 e at most, in perchlorates, where our DFT code's match a calculation with all the electrons."}, "notes": ["A Bader charge is not an oxidation state: in a salt it's usually smaller, and in an alloy it also counts how the atoms share the space.", "Our own script averages the atoms' charges, and gives any maximum of the density on a bond between two like atoms of a non-metal or metalloid to those atoms.", "The remaining notes are on the crystal's structure and ground state.", "In a wide-gap oxide of Ti, V, Nb, Ta, Mo or W, the gap in r²SCAN is typically 0 to 15% below the measured edge of absorption, by our tests."], "values": {"mean_charges_e": {"Ba": 1.63, "In": 1.88, "Nb": 2.91, "O": -1.28}, "mean_basin_volumes_Å3": {"Ba": 24.3, "In": 15.1, "Nb": 8.9, "O": 15.4}}, "structure": {"cell": {"a": 7.225, "b": 9.796, "c": 7.72, "beta": 113.23}, "sites": [["Ba", "4e", 0, 0.3269, 0.25], ["In", "4e", 0, 0.6913, 0.25], ["Nb", "4a", 0, 0, 0], ["O", "4e", 0, 0.0469, 0.25], ["O", "8f", 0.0943, 0.1912, 0.5829], ["O", "8f", 0.2146, 0.4414, 0.9186]], "relaxed_in": "r²SCAN", "starting_structure": "a guess, made by putting other elements into a known structure and scaling its cell"}, "ground_state": {"method": "r²SCAN", "program": "our DFT code", "energy_above_hull_meV_per_atom": 108, "magnetic_order": "none"}, "run_times": {"this_property": ["Our DFT code, r²SCAN single point with Bader charges (16 atoms, 180 k-points): 14 s on 16 vCPUs (AMD EPYC)."]}}